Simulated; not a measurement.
{"what": "One Ar atom of 50 eV hits a free monolayer of h-BN, at 30° from the normal, as an ion from a plasma would", "aimed_at": "point 2 of an evenly scattered sequence, travelling at 36° from the x axis", "series": "Other records change one of the energy, the projectile, the angle, the aim and the surface.", "method": "Born–Oppenheimer dynamics on r²SCAN forces from plane-wave PAW DFT in VASP, at a cutoff of 400 eV, with the PAW files B_GW, N_GW_new and Ar_GW, the Γ point, Gaussian smearing of 0.08 eV and no dipole correction. Our script moved the atoms by velocity Verlet, with a varying time step. The slab was relaxed in r²SCAN, to forces of 0.01 eV/Å, and starts at rest, with no thermal or zero-point motion. The Ar arrives as a neutral atom with 50 eV far from the surface, and stands for an ion that has been neutralised on its way in. Atoms over 8.1 Å to the side of the first contact have a weak friction, which takes up what would have spread sideways, unless the projectile has touched them or they're off their sites. Spin-polarised states are tried as atoms come loose. They're also tried every 70 steps while a bond is broken. From 85 fs on, up to 32 more trials come every four steps while a recoil of B, C, N, O, S, Se, Mo or W that has been torn from its bonds has no moment, or has come back with a high spin (when a lower one is tried), and up to 20 of them every ten steps while a bond is broken and there's no spin. A torn recoil counts as loose. If a trial's state is lower, and the atom or group that gains the moment is loose, that gets the difference back as motion, having been pulled back by too high a state. Otherwise the difference is lost. Whatever comes clear of the slab is taken out of the cell, and its energy is corrected for the rest of its way by calculating it and the slab apart. The run ends 60 fs after the last atom had 1 eV or was on its way out, or at a limit of time or steps. It goes on for up to 510 fs after the hardest collision while a halogen, or a projectile heavier than He, is driven in and most of the energy is potential, since it may then rebound. If a bond has changed, or the slab has gained or lost an atom, it's then relaxed with its back held, which is a sudden quench.", "surface": "The sheet has the bulk crystal's lattice, and hangs free. The cell is B₇₅N₇₅, over 406 Å², and 0.0 Å thick.", "known_errors": "This is one trajectory, and no yield or mean. The first collision changes smoothly with the aim and the energy, but what leaves and what damage stays can change wholly with a shift of a few tenths of an Å, as a real surface's vibrations would bring. The surface is undamaged, where one under a plasma is soon disordered. The electrons stay in their ground state, so an ion's neutralisation energy and any heating of the electrons are left out. Along the part of its path that lies no more than 1 Å outside the slab, Lindhard and Scharff's formula puts the projectile's loss to them at 0.8 eV (2% of its energy), which is only a rough guide for so slow an atom, and ignores the slab's gap, which should lessen it. The usual cells' sizes and frictions were tested with the learned potential NEP89 and a ZBL repulsion, on 780 impacts of Ar at 25 to 75 eV on 13 surfaces, against cells of about 800 to 1,500 atoms, which for the amorphous ones were wider but no deeper. The projectile's fate was the same in 97%, and the energy that it kept differed by a mean 0.4% of the impact's. Where either cell lost an atom off its top, both lost as many in about 70%. The counts of broken bonds differed by 28% of their mean. The sheet has no substrate, which would stiffen it, and could catch or send back what passes through. This sort of impact hasn't been checked against measurements.", "depths": "Depths count down from the host's top, which is the highest atom of its own elements in the slab at rest, outside any loose molecule, and are negative above that. Bonds are judged by distance.", "first_atoms_near_the_line_of_flight_in_r²SCAN": [{"atom": "N", "depth_Å": 0.0, "off_the_line_by_Å": 1.01, "bonded_to": "3 B", "its_shortest_bond_Å": 1.44, "Bader_charge_e": -2.22}, {"atom": "B", "depth_Å": 0.0, "off_the_line_by_Å": 0.24, "bonded_to": "3 N", "its_shortest_bond_Å": 1.44, "Bader_charge_e": 2.21}, {"atom": "N", "depth_Å": 0.0, "off_the_line_by_Å": 1.57, "bonded_to": "3 B", "its_shortest_bond_Å": 1.44, "Bader_charge_e": -2.22}, {"atom": "N", "depth_Å": 0.0, "off_the_line_by_Å": 1.47, "bonded_to": "3 B", "its_shortest_bond_Å": 1.44, "Bader_charge_e": -2.22}], "the_hardest_collision": {"about": "The step with the greatest force on the projectile, before anything had left. Its potential energy counts from the slab at rest and the projectile far away, and is a single point in each method on r²SCAN's structures.", "fs": 22.1, "depth_Å": -0.92, "nearest_atom": "B", "distance_Å": 1.31, "r²SCAN_force_eV_per_Å": 43.5, "the_projectile's_kinetic_energy_eV": 17.69, "potential_energy_eV": {"r²SCAN": 16.86, "r²SCAN+rVV10": 16.71, "PBEsol": 15.89, "RPBE": 17.11}, "the_methods'_spread": "1.22 eV, which is 2% of the impact's energy"}, "afterwards": {"about": "The slab was relaxed in r²SCAN to forces of 0.05 eV/Å, which can leave a few tenths of an eV of strain. The lasting energy is that of this slab, and of each atom or group that was taken out, relaxed and at rest, over the untouched slab's and the free projectile's. The other methods' are single points on r²SCAN's structures. One k-point couples the damage to its periodic images, so each method's value includes +0.00 eV, by which a shifted 2×2 mesh changes r²SCAN's on the same structures. Places are given less the layer's own drift and ripples.", "lasting_energy_eV (negative is downhill)": {"r²SCAN": 16.34, "r²SCAN+rVV10": 16.43, "PBEsol": 17.03, "RPBE": 15.49}, "methods_on_its_sign": "they agree", "starting_places_with_no_like_atom_within_1_Å": "1 B", "net_moment_before_and_after_μB": [0.0, 1.0]}, "starting_structure": {"about": "36 atoms at and beneath the first contact, relaxed in r²SCAN. All places are in Cartesian Å, with x and y from the aim, and z from the host's top. The line of flight crosses x = y = 0 at z = 2.00.", "cell": [[18.754, -10.828, 0.0], [0.0, 21.655, 0.0], [0.0, 0.0, 14.0]], "r²SCAN_gap_on_these_k-points_eV": 5.44, "atoms": ["N -0.06 0.06 0.00", "B -0.06 -1.38 0.00", "B -1.31 0.78 0.00", "B 1.19 0.78 0.00", "N -1.31 -2.10 0.00", "N 1.19 -2.10 0.00", "N -2.56 0.06 0.00", "N 2.44 0.06 0.00", "N -1.31 2.23 0.00", "N 1.19 2.23 0.00", "B -2.56 -1.38 0.00", "B 2.44 -1.38 0.00", "B -0.06 2.95 0.00", "B -1.31 -3.55 0.00", "B 1.19 -3.55 0.00", "B -3.81 0.78 0.00", "B -2.56 2.95 0.00", "B 3.69 0.78 0.00", "B 2.44 2.95 0.00", "N -0.06 -4.27 0.00", "N -3.81 -2.10 0.00", "N 3.69 -2.10 0.00", "N -3.81 2.23 0.00", "N 3.69 2.23 0.00", "N -0.06 4.39 0.00", "N -2.56 -4.27 0.00", "N 2.44 -4.27 0.00", "N -5.06 0.06 0.00", "N 4.94 0.06 0.00", "B -3.81 -3.55 0.00", "N -2.56 4.39 0.00", "B -5.06 -1.38 0.00", "B 3.69 -3.55 0.00", "N 2.44 4.39 0.00", "B 4.94 -1.38 0.00", "B -1.31 5.11 0.00"]}, "run_times": ["r²SCAN relaxation in VASP (150 atoms): 1,069 s on 32 vCPUs (AMD EPYC).", "single points of a free atom or molecule in VASP, in several spin states (r²SCAN), 2 runs (1 atoms): 32 to 53 s each on 16 vCPUs (AMD EPYC).", "a leg of a r²SCAN trajectory in VASP, 4 runs (151 atoms): 1,867 to 8,923 s each on 32 vCPUs (AMD EPYC).", "single points in VASP (r²SCAN, r²SCAN+rVV10, PBEsol, RPBE), 3 runs (149 to 151 atoms): 342 to 899 s each on 32 vCPUs (AMD EPYC, Intel Xeon).", "single points of a free atom or molecule in VASP, in several spin states (r²SCAN, r²SCAN+rVV10, PBEsol, RPBE), 2 runs (1 atoms): 54 to 72 s each on 16 vCPUs (AMD EPYC, Intel Xeon).", "r²SCAN relaxation in VASP, after an impact (149 atoms): 4,734 s on 32 vCPUs (AMD EPYC).", "single point in VASP (r²SCAN), 2 runs (149 to 150 atoms): 691 to 818 s each on 32 vCPUs (AMD EPYC, Intel Xeon).", "r²SCAN single point in VASP, with Bader's charges by critic2 (150 atoms): 297 s on 32 vCPUs (Intel Xeon)."]}